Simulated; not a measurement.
{"formula": "Cs2S2O7", "space_group": "C2/c", "property": "effective masses", "method": {"name": "r²SCAN without spin–orbit coupling or phonons, as the bare bands' conductivity masses, averaged over each edge's carriers at 300 K", "program": "The DFT code and BoltzTraP2 26.3.1", "known_error": "We have no test on bands as narrow as its holes', whose masses depend strongly on the functional, and whose real carriers often hop as small polarons, while in our tests the electrons' masses of 12 semiconductors were 8% off HSE06's."}, "notes": ["A carrier's mass is the harmonic mean over directions.", "The distance to the next band is the least at one k-point, among the states within 0.1 eV of the edge.", "A density-of-states mass gives the effective density of states at 300 K, and can lie under the conductivity mass where a band isn't parabolic.", "Values are capped at 50 mₑ. A heavier mass is only rough, and the interpolation's noise can make it far too light.", "The remaining notes are on the crystal's structure and ground state.", "The gap in r²SCAN is typically 20 to 30% too narrow, by our tests."], "structure": {"cell": {"a": 13.516, "b": 7.917, "c": 7.995, "beta": 90.56}, "sites": [["Cs", "8f", 0.144, 0.1609, 0.3313], ["S", "8f", 0.0946, 0.312, 0.8397], ["O", "4e", 0, 0.5895, 0.25], ["O", "8f", 0.0538, 0.2093, 0.9726], ["O", "8f", 0.1401, 0.2118, 0.7088], ["O", "8f", 0.1539, 0.4537, 0.895]], "relaxed_in": "r²SCAN", "starting_structure": "a guess, made by putting other elements into another crystal's structure, and relaxing or resizing it with learned potentials"}, "values": {"electron_mass_mₑ": 0.53, "electron_masses_by_direction_mₑ": {"at 2° from [101]": 0.43, "along b": 0.58, "at 27° from [10−1]": 0.62}, "electron_density_of_states_mass_mₑ": 0.53, "effective_density_of_conduction_states_at_300_K_per_cm3": 9.6e+18, "conduction_bottom_at": "Γ", "distance_to_the_next_conduction_band_eV": 1.04, "hole_mass_mₑ": "over 50", "hole_masses_by_direction_mₑ": {"at 5° from c": "over 50", "along b": "over 50", "at 5° from the normal to the bc plane": "over 50"}, "hole_density_of_states_mass_mₑ": 37, "effective_density_of_valence_states_at_300_K_per_cm3": 5.7e+21, "valence_top_at": "Γ", "distance_to_the_next_valence_band_eV": 0.0}, "ground_state": {"method": "r²SCAN", "program": "dft", "energy_above_hull_meV_per_atom": 0, "magnetic_order": "none"}, "notes_on_the_results": {"notes": ["Holes, whose edge lies at Γ: 120 mₑ at 5° from c, 240 along b and 490 at 5° from the normal to the bc plane, with a harmonic mean of 210. Their density-of-states mass, with all bands and valleys, is 37.3 mₑ. At the edge's own wavevector, the next band lies 0.02 eV lower. Among the states within 0.1 eV of the edge, that vertical distance falls to zero."]}, "run_times": {"this_property": ["r²SCAN single point with band energies, 5 runs (22 atoms, 24 k-points): from 15 s (bands at 119 k-points) to 59 s (bands at 320 k-points) on 16 vCPUs, summing to 2.7 min.", "r²SCAN single point with band energies (22 atoms, 24 k-points, bands at 1 k-point): 14 s on 4 vCPUs (Intel Xeon).", "BoltzTraP2, band interpolation and Boltzmann transport (22 atoms, 7 bands, 285 irreducible k-points): 5 s on 4 vCPUs (AMD EPYC).", "Together these used 44 vCPU-minutes."]}}